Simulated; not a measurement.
{"series": "Reactions with HI in the gas: protolysis, by its H–I, at a precursor's iPr-amd", "what_changes": "the precursor, which may be a fragment of one or the product of its earlier exchanges, and may never have been made", "about": "These values are gathered from the members' own records, and the series may have further members that aren't given here. A pair of members is compared in the methods that have both. The methods disagree on it if two put it in opposite orders, each by more than any stated margin, and it's otherwise too close to tell if one is within that margin. Signs are counted likewise. A percentage is null where the mean size is within the margin. Agreement between methods doesn't show that they're right.", "quantities": [{"quantity": "the reaction's enthalpy at 298 K, in kJ/mol", "methods_and_checks": ["Single points in def2-TZVPD in PySCF, on ωB97X-D3(BJ) structures (or in a few cases ωB97X-V's) that the learned potential OrbMol-v2 proposed, with harmonic thermal terms. Each is one reaction of free molecules in the gas, which was listed by rule, and the pair may react faster in another way. Against measurements on small molecules, ωB97M-V missed three of our five marks. Its reaction enthalpies are off by 7 kJ/mol on average (8%) in 27 cases with no transition metal, which passed, and by 20 (24%) in 14 with one, which missed. Its 16 rates of abstraction are off threefold on average, which passed. Its 12 other rates are off twentyfold, and their changes between like cases by 106%, which missed. The worst are its only two of transition metals: Ti(NMe2)4 with NH3 is ten million times too slow, for no known reason, and Fe(CO)4 with H2, which changes spin, 20,000 times too fast. Its 20 activation energies are off by 7 kJ/mol (42%), which missed. In that order CCSD(T), which lacks that Ti case, is off by 6%, 16%, elevenfold, eightfold and 21%. Four more cases have no calculated rate. Nearly all the rates are of silanes and germanes, and none is of Mo, W, Ru, Rh or Ir, nor of an exchange between centres, a silylation, an addition to an oxo or a transfer of O."], "members": [{"member": "Co(iPr-amd)2 + HI → Co(iPr-amd)I + HiPr-amd (iPr-amd is N,N'-diisopropylacetamidinate, C8H17N2) (Co(iPr-amd)2 as a quartet) (Co(iPr-amd)I as a quartet)", "ωB97M-V": -42.5, "PW6B95-D3(BJ)": -47.0, "PBE0-D3(BJ)": -48.2, "r²SCAN-D4": -45.6}, {"member": "Cu(iPr-amd) + HI → CuI + HiPr-amd (iPr-amd is N,N'-diisopropylacetamidinate, C8H17N2)", "note": "Its own record has doubts.", "ωB97M-V": -112.7, "PW6B95-D3(BJ)": -114.7, "PBE0-D3(BJ)": -116.2, "r²SCAN-D4": -101.6}], "agreement": {"margin": 4.0, "all methods": {"on_each_member's_sign": {"agree": 2, "disagree": 0}, "on_each_pair's_order": {"agree": 1, "disagree": 0}}, "PW6B95-D3(BJ) against ωB97M-V": {"on_each_member's_sign": {"agree": 2, "disagree": 0}, "on_each_pair's_order": {"agree": 1, "disagree": 0}, "mean_difference": -3.25, "mean_absolute_difference_as_percent_of_the_mean_size": 4.2, "mean_absolute_difference_in_changes_between_members_as_percent_of_their_mean_size": 3.6}, "PBE0-D3(BJ) against ωB97M-V": {"on_each_member's_sign": {"agree": 2, "disagree": 0}, "on_each_pair's_order": {"agree": 1, "disagree": 0}, "mean_difference": -4.6, "mean_absolute_difference_as_percent_of_the_mean_size": 5.9, "mean_absolute_difference_in_changes_between_members_as_percent_of_their_mean_size": 3.1}, "r²SCAN-D4 against ωB97M-V": {"on_each_member's_sign": {"agree": 2, "disagree": 0}, "on_each_pair's_order": {"agree": 1, "disagree": 0}, "mean_difference": 4.0, "mean_absolute_difference_as_percent_of_the_mean_size": 9.1, "mean_absolute_difference_in_changes_between_members_as_percent_of_their_mean_size": 20.2}}}]}